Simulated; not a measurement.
{"formula": "Y2Ni9Al", "space_group": "Cmmm", "property": "plasma frequency and Fermi velocity", "method": {"name": "r²SCAN", "program": "The DFT code and BoltzTraP2 26.3.1", "known_error": "In our tests on 28 metals, its plasma frequencies missed the measured ones by 13% in the median and were mostly too high, most of all in the magnets Fe and FeSn, at 1.7 and 2.6 times the measured."}, "notes": ["BoltzTraP2 interpolated the bands from 1512 irreducible k-points. The sums over the Fermi surface are at 300 K, without spin–orbit coupling. The plasma frequency is Drude's, unscreened. All electrons are taken to have one mean free path λ, which isn't calculated. Correlations that make electrons heavier are left out.", "These are the figures of the magnetic order that is given, and can change much with that order."], "caution": "The crystal's structure or ground state is in some doubt; see the notes after the results.", "structure": {"cell": {"a": 4.891, "b": 8.379, "c": 7.911}, "sites": [["Y", "4k", 0, 0, 0.2364], ["Ni", "2b", 0.5, 0, 0], ["Ni", "4e", 0.25, 0.25, 0], ["Ni", "4f", 0.25, 0.25, 0.5], ["Ni", "8n", 0, 0.3318, 0.249], ["Al", "2c", 0.5, 0, 0.5]], "relaxed_in": "r²SCAN", "starting_structure": "a guess, made by putting other elements into another crystal's structure, and relaxing or resizing it with learned potentials"}, "values": {"plasma_frequency_eV": 3.33, "rms_fermi_velocity_1e5_m_per_s": 2.87, "resistivity_times_mean_free_path_1e-16_ohm_m2": 14.3, "lowest_plasma_frequency_eV": 3.03, "highest_plasma_frequency_eV": 3.54, "resistivity_times_mean_free_path_along_best_axis_1e-16_ohm_m2": 13.4, "resistivity_times_mean_free_path_along_worst_axis_1e-16_ohm_m2": 16.0, "spin_polarisation_of_current_percent": 15}, "ground_state": {"method": "r²SCAN", "program": "dft", "energy_above_hull_meV_per_atom": 3, "magnetic_order": "ferromagnetic"}, "notes_on_the_results": {"notes": ["The plasma frequency is 3.54 eV along b, 3.41 along a and 3.03 along c, with a root mean square of 3.33.", "The resistivity times λ is 13.4 × 10⁻¹⁶ Ω m² along a, 13.9 along b and 16.0 along c, with a harmonic mean of 14.3.", "The mean plasma frequency is 2.53 eV for the majority spin and 2.17 eV for the minority spin, which add in squares. In these sums the two spins have 0.19 and 0.51 states per eV and atom, with root-mean-square velocities of 4.16 and 2.19 × 10⁵ m/s. With one relaxation time, the current's spin polarisation is 15%, in favour of the majority spin.", "The remaining notes are on the crystal's structure and ground state.", "DFT often gives a metal weak moments that the real one lacks, so this one's may not be real."]}, "run_times": {"this_property": ["r²SCAN single point with band energies, 11 runs (12 atoms, 600 k-points, spin-polarised): from 25 s (bands at 93 k-points) to 57 s (bands at 320 k-points) on 16 vCPUs (AMD EPYC), summing to 7.7 min.", "BoltzTraP2, band interpolation and Boltzmann transport, 4 runs (12 atoms, 20 bands): from 8 s (93 irreducible k-points) to 24 s (1,512 irreducible k-points) on 4 vCPUs (AMD EPYC), summing to 51 s.", "Together these used 2.1 vCPU-hours."]}}